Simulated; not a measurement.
{"property": "wetting of a surface by a metal: the energies of its first pseudomorphic layers", "metal": "W", "substrate": "Au(110)", "series": ["Whole layers on Au(110), by the metal", "Whole layers of W, by the substrate"], "slab": "The slab was cut from the bulk crystal, and its lowest 3 atoms are held. Its cell has 11 atoms.", "method": "Plane-wave PAW DFT, with a dipole correction, a 17×12 k-mesh shifted off Γ and 0.15 eV of Gaussian smearing, from which the energies are extrapolated to none. r²SCAN+rVV10 (cutoff 450 eV) chose the structures. PBEsol (420 eV), rev-vdW-DF2 (420 eV) and RPBE (420 eV) relaxed those again wherever they give a value, with no wider search. Each of these has its own lattice constant. In the DFT code each final energy had a search for lower electronic states with collinear spins, which doesn't try every magnetic order. There is no spin–orbit, zero-point or thermal term, and no vibrations were calculated. The free atom is in each method's lowest state, which needn't be the real atom's.", "search": "Each layer has one atom in the face's smallest cell. It was relaxed from each deep hollow of the best stack so far. The stacks of two and three were also built whole on the clean slab, with each layer in either of its two deepest places, and relaxed. Each method then relaxed the best again from a shifted start with no symmetry, while the other places may be saddles. The buried layer began as the first, with its atom and the substrate's top one swapped. The face's smallest cell allows nothing with a longer period, such as a slightly denser or looser layer, a dislocation, a ripple, or an alloy or antiferromagnetic order within a layer, any of which could lie lower. The clean face is unreconstructed too, which favours wetting where the real one reconstructs.", "definitions": "A layer's energy is the best stack's with it less the best without it, for each atom, over the unstrained bulk metal. If the first is negative, a whole layer is lower than large islands on this bare surface, so the metal wets it in equilibrium. If it's positive, this pseudomorphic layer alone doesn't wet.", "known_errors": "This method missed our own mark against measurements. In r²SCAN+rVV10 the first layer's sign gave the observed growth in 29 of 35 pairs, and wrongly said 'wets' in 1 and 'does not wet' in 5, while guessing that metals alone are wetted gets 29. Most of the latter misses are cobalt's. Real growth needn't be in equilibrium, and no nitride or carbide was among those pairs. On twelve of their own faces, metals' layers, which should be zero, were within 0.04 eV of it (about 1% of their cohesive energies). The smallest cell can hold a layer that isn't stable. ", "doubts": ["Some of these results are doubtful; see the notes after them."], "layers'_energies_over_the_bulk_metal_eV": {"layer 1": {"r²SCAN+rVV10": 2.94, "PBEsol": 2.75, "rev-vdW-DF2": 2.75, "RPBE": 2.9}, "layer 2": {"r²SCAN+rVV10": 0.04, "PBEsol": 0.03, "rev-vdW-DF2": 0.03, "RPBE": 0.09}, "layer 3": {"r²SCAN+rVV10": 0.0, "PBEsol": -0.03, "rev-vdW-DF2": -0.07, "RPBE": -0.16}}, "agreement_on_the_sign": {"layer 1": "all 4 methods agree", "layer 2": "too close to tell, as a value is within 0.04 eV of zero", "layer 3": "too close to tell, as a value is within 0.04 eV of zero"}, "first_layer's_change_of_the_surface_energy_J_per_m2": {"r²SCAN+rVV10": 3.97, "PBEsol": 3.73, "rev-vdW-DF2": 3.65, "RPBE": 3.73}, "first_layer's_binding_against_free_atoms_eV": {"r²SCAN+rVV10": 5.41, "PBEsol": 6.4, "rev-vdW-DF2": 5.98, "RPBE": 4.75}, "first_layer_buried_under_the_substrate's_top_layer_over_lying_on_it_eV": {"r²SCAN+rVV10": -1.13, "PBEsol": -1.21, "rev-vdW-DF2": -1.1, "RPBE": -1.06}, "free_atom's_unpaired_electrons": {"r²SCAN+rVV10": 6.0, "PBEsol": 6.0, "rev-vdW-DF2": 6.0, "RPBE": 6.0}, "bulk_metal_cohesive_energy_eV": {"r²SCAN+rVV10": 8.35, "PBEsol": 9.14, "rev-vdW-DF2": 8.73, "RPBE": 7.65}, "in_r²SCAN+rVV10": {"surface_cell_ang": [[2.9, 0.0], [0.0, 4.101]], "bulk_metal": "bcc, with a = 3.162 Å", "principal_strains_of_the_layers_percent": {"against fcc (110) at the same volume per atom": [2.9, 2.9]}, "clean_slab": {"work_function_eV": 4.99}, "with 1 layer": {"neighbours_beneath_from_the_first_layer_up": ["4 Au at 2.69 Å and 1 Au at 2.70 Å, and straight above Au at a depth of 2.70 Å"], "bader_charges_from_the_first_layer_up_e": [0.73], "Hirshfeld_moments_from_the_first_layer_up_muB": [0.8], "top_layer's_d_band_centre_within_-10_to_8_eV_of_the_Fermi_level_eV": -0.35, "work_function_eV": 4.73, "atoms_ang": ["Au 0.000 0.000 2.000", "Au 1.450 2.050 3.450", "Au 0.000 0.000 4.900", "Au 1.450 2.050 6.352", "Au 0.000 0.000 7.808", "Au 1.450 2.050 9.254", "Au 0.000 0.000 10.714", "Au 1.450 2.050 12.161", "Au 0.000 0.000 13.632", "Au 1.450 2.050 15.056", "Au 0.000 0.000 16.786", "W 1.450 2.050 17.761"]}, "with 2 layers": {"neighbours_beneath_from_the_first_layer_up": ["1 Au at 2.87 Å, 1 Au at 2.88 Å, 1 Au at 2.91 Å, 1 Au at 2.96 Å and 1 Au at 2.97 Å, and straight above Au at a depth of 2.91 Å", "2 W at 2.57 Å and 1 Au at 2.74 Å"], "top_layer's_other_places_over_this_one_eV": {"2 W at 2.52 Å": 1.13}, "bader_charges_from_the_first_layer_up_e": [0.42, 0.1], "Hirshfeld_moments_from_the_first_layer_up_muB": [0.0, 0.0], "top_layer's_d_band_centre_within_-10_to_8_eV_of_the_Fermi_level_eV": 0.33, "work_function_eV": 4.03, "atoms_ang": ["Au 0.000 0.000 2.000", "Au 1.450 2.050 3.450", "Au 0.000 0.000 4.900", "Au 1.450 2.049 6.348", "Au 0.000 -0.002 7.808", "Au 1.449 2.047 9.250", "Au -0.004 -0.004 10.712", "Au 1.443 2.046 12.159", "Au -0.008 -0.005 13.613", "Au 1.428 2.045 15.086", "Au -0.042 -0.007 16.505", "W 1.317 2.042 17.992", "W 3.278 4.092 19.217"]}, "with 3 layers": {"neighbours_beneath_from_the_first_layer_up": ["2 Au at 2.91 Å and 3 Au at 2.96 Å, and straight above Au at a depth of 2.96 Å", "2 W at 2.65 Å, 1 Au at 2.80 Å and 2 W at 3.02 Å", "1 W at 2.45 Å and 2 W at 2.57 Å"], "bader_charges_from_the_first_layer_up_e": [0.48, 0.15, -0.07], "Hirshfeld_moments_from_the_first_layer_up_muB": [0.0, 0.0, 0.0], "top_layer's_d_band_centre_within_-10_to_8_eV_of_the_Fermi_level_eV": 0.12, "work_function_eV": 4.41, "atoms_ang": ["Au 0.000 0.000 2.000", "Au 1.450 2.050 3.450", "Au 0.000 0.000 4.900", "Au 1.450 2.050 6.349", "Au 0.000 0.000 7.809", "Au 1.450 2.050 9.251", "Au 0.001 -0.001 10.714", "Au 1.451 2.049 12.158", "Au -0.006 -0.001 13.619", "Au 1.423 2.049 15.082", "Au -0.016 -0.001 16.523", "W 1.488 2.049 18.041", "W 2.578 4.100 19.311", "W 3.700 6.150 20.389"]}, "with the buried layer": {"top_atoms_ang": ["Au 0.000 0.000 13.656", "Au 1.450 2.050 15.054", "W 0.000 0.000 16.516", "Au 1.450 2.050 17.808"]}}, "notes_on_the_results": {"doubts": ["Under the stack of 1 an atom of the substrate moved by 0.5 Å in RPBE, so the energy there includes a change of the substrate itself."]}, "run_times": ["r²SCAN+rVV10 relaxation of a bulk metal in the DFT code, 2 runs (1 atoms): 8 to 9 s each on 8 vCPUs (AMD EPYC).", "r²SCAN+rVV10 relaxation of a clean slab (11 atoms): 105 s on 16 vCPUs (AMD EPYC).", "r²SCAN+rVV10 relaxation of whole layers, with the search for lower states, in the DFT code, 20 runs (12 to 14 atoms): 165 to 2,971 s each on 8 vCPUs (AMD EPYC, AMD EPYC 9755, Intel Xeon).", "r²SCAN+rVV10 relaxation of whole layers from a shifted start, with no symmetry, in the DFT code, 5 runs (12 to 14 atoms): 138 to 373 s each on 8 vCPUs (AMD EPYC).", "PBEsol relaxation of a bulk metal in the DFT code, 2 runs (1 atoms): 7 to 8 s each on 8 vCPUs (AMD EPYC).", "PBEsol relaxation of a clean slab (11 atoms): 14 s on 16 vCPUs (AMD EPYC).", "PBEsol relaxation of whole layers, with the search for lower states, in the DFT code, 4 runs (12 to 14 atoms): 89 to 232 s each on 8 vCPUs (AMD EPYC).", "PBEsol relaxation of whole layers from a shifted start, with no symmetry, in the DFT code, 4 runs (12 to 14 atoms): 69 to 200 s each on 8 vCPUs (AMD EPYC, Intel Xeon).", "rev-vdW-DF2 relaxation of a bulk metal in the DFT code, 2 runs (1 atoms): 7 to 12 s each on 8 vCPUs (AMD EPYC).", "rev-vdW-DF2 relaxation of a clean slab (11 atoms): 14 s on 16 vCPUs (AMD EPYC).", "rev-vdW-DF2 relaxation of whole layers, with the search for lower states, in the DFT code, 4 runs (12 to 14 atoms): 88 to 294 s each on 8 vCPUs (AMD EPYC).", "rev-vdW-DF2 relaxation of whole layers from a shifted start, with no symmetry, in the DFT code, 4 runs (12 to 14 atoms): 60 to 178 s each on 8 vCPUs (AMD EPYC).", "RPBE relaxation of a bulk metal in the DFT code, 2 runs (1 atoms): 7 s each on 8 vCPUs (AMD EPYC).", "RPBE relaxation of a clean slab (11 atoms): 13 s on 16 vCPUs (AMD EPYC).", "RPBE relaxation of whole layers, with the search for lower states, in the DFT code, 4 runs (12 to 14 atoms): 85 to 211 s each on 8 vCPUs (AMD EPYC).", "RPBE relaxation of whole layers from a shifted start, with no symmetry, in the DFT code, 4 runs (12 to 14 atoms): 63 to 231 s each on 8 vCPUs (AMD EPYC).", "r²SCAN+rVV10 single point of a clean slab, with the search for lower states, in the DFT code (11 atoms): 83 s on 16 vCPUs (AMD EPYC).", "r²SCAN+rVV10 states of a free atom in the DFT code (1 atoms): 31 s on 8 vCPUs (AMD EPYC).", "PBEsol single point of a clean slab, with the search for lower states, in the DFT code (11 atoms): 58 s on 16 vCPUs (AMD EPYC).", "PBEsol states of a free atom in the DFT code (1 atoms): 13 s on 8 vCPUs (AMD EPYC).", "rev-vdW-DF2 single point of a clean slab, with the search for lower states, in the DFT code (11 atoms): 54 s on 16 vCPUs (AMD EPYC).", "rev-vdW-DF2 states of a free atom in the DFT code (1 atoms): 30 s on 8 vCPUs (AMD EPYC).", "RPBE single point of a clean slab, with the search for lower states, in the DFT code (11 atoms): 54 s on 16 vCPUs (AMD EPYC).", "RPBE states of a free atom in the DFT code (1 atoms): 13 s on 8 vCPUs (AMD EPYC)."]}